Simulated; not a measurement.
{"material": "C2/m CuAl(001) on Fm-3m CrN(100)", "family": "metals on semiconductors and insulators", "design": {"substrate": "CrN", "film": "CuAl", "fit": 1}, "method": "One abrupt interface between two stoichiometric slabs in vacuum, at 0 K, with the film strained to the substrate. Indices are on the axes of each space group's standard setting. Each crystal was relaxed beforehand in r²SCAN+rVV10 in VASP. The learned potential PET-MAD ranked its faces and endings, and with D3 chose the arrangement, and but for magnetic metals and some other magnets set the film's thinning and inner displacements and each slab's far face, which DFT holds as they are. r²SCAN+rVV10 in our DFT code (PAW, 480 eV, dipole correction) relaxed up to 6 Å on each side of the interface, and the same atoms of each slab alone, for up to three pairs of endings. The values are those of the pair with the highest work of separation less the cost of its two cuts, which is the potential's less what the bare slabs gain in DFT. Band edges are those of the unstrained bulk crystals in HSE06, plus any spin–orbit shift from r²SCAN in VASP, lined up by the atoms' potentials in each slab's middle, and followed to the interface along any field there.", "check_against_measurements": {"summary": "The barriers were compared with published measurements on 249 pairs, whatever face was measured and with a pair's two barriers related by its measured gap, and were 0.45 eV off for electrons and 0.53 for holes (root mean square), with the largest misses on wide gaps. Their differences between two substrates under one metal beat predicting none, though for electrons only narrowly without the gaps of over 5 eV, but those between two metals on one substrate didn't: they were 0.44 eV off against 0.38, though 70% of those measured at 0.2 eV or more had the right sign. The works were compared with those of 62 pairs, mostly from liquid drops on ceramics or glass and then raised by 28% (the median by which the solid metals' calculated surface energies exceed their liquids' measured surface tensions), and were 0.76 J/m² too high on average, most of all on nitrides, SiC and diamond, and their differences were worse than predicting none (1.04 against 0.54 J/m²). The dipole is unchecked. Where two metals' barriers were calculated to differ by 0.65 eV or more, the measured difference was typically a third of that, so a ranking of metals is the calculation's, and may not hold in real contacts. The 25 electron barriers that were calculated at 0.6 eV or less, with 1.5 eV or more for holes, were 0.5 eV too low on average. About a fifth of the library was added after this comparison: most of its magnets, ordered alloys and semimetals, every crystal of over 24 atoms, and those with Pr, Nd or a noble gas. Eleven electron barriers with those metals, seven of them Cr's, were then 0.77 eV off, or 0.43 without Cr on BN, which was 2.2 eV too low. Three more were stopped unfinished.", "properties": {"electron barrier": {"bar": "missed, with an error in a change of substrate of 0.63 eV, against a bar of 0.40 and 1.31 for predicting no change", "least_change_taken_as_resolved": "0.65 eV"}, "hole barrier": {"bar": "missed, with an error in a change of substrate of 0.80 eV, against a bar of 0.40 and 1.71 for predicting no change", "least_change_taken_as_resolved": "0.8 eV"}}, "failed": {"a barrier's change between two metals on one substrate": "an error of 0.44 eV, against a bar of 0.40 and 0.38 for predicting no change", "work of separation": "an error in a change of 1.04 J/m², against a bar of 0.45 and 0.54 for predicting no change"}}, "known_limit": "Against measurements of liquid metals on crystals with a gap, this method's works of separation did worse than predicting no change. They are those of ideal, clean faces, and can be many times the measured ones, above all on diamond, SiC and nitrides. Our DFT code often warns that a k-mesh, which is shifted off Γ, lacks the crystal's symmetry. For 107 bulk crystals with that warning, the HSE06 gaps were within 0.1 eV of VASP's. Its effect on the slabs is untested.", "warnings": ["Real CrN has another antiferromagnetic order than this one.", "HSE06 can miss a magnet's gap by over 1 eV. It makes those of iron(III)'s and chromium(III)'s oxides too wide, and those of manganese(II)'s compounds too narrow.", "Nothing tests how far the two crystals would react in time, or whether this interface could be grown. Other faces, endings or oxygen contents can give very different values."], "caution": "Some of these results are doubtful; see the notes after them.", "substrate": {"formula": "CrN", "space_group": "Fm-3m", "lattice_lengths_A": [4.15, 4.15, 4.15], "face": "(100)", "cells_in_the_ending": 1, "outer_planes_before_relaxing": "Cr₂N₂, Cr₂N₂ at 2.1 Å", "on_the_relaxed_bare_face": "each element's outermost atom lies at a depth of 0.0 Å for N and 0.1 Å for Cr", "space_group_note": "The group is that without the spins. The cell was relaxed in a magnetic order of lower symmetry.", "hse06_gap_eV": 1.62, "r2scan_rvv10_gap_without_spin_orbit_coupling_eV": 0.29, "spin_orbit_coupling_included": false, "bare_ionisation_energy_eV": 4.95, "bare_electron_affinity_eV": 3.33}, "film": {"formula": "CuAl", "space_group": "C2/m", "lattice_lengths_A": [11.932, 4.062, 6.834], "face": "(001)", "cells_in_the_ending": 1, "outer_planes_before_relaxing": "CuAl₂, Cu₂ at 1.3 Å, Al₂ at 2.7 Å", "on_the_relaxed_bare_face": "each element's outermost atom lies at a depth of 0.0 Å for Al and 0.0 Å for Cu", "note": "The lattice lengths are the unstrained crystal's, and the bare levels the strained film's.", "bare_work_function_eV": 3.96}, "fit": "3 cells of CuAl(001) on 4 of CrN(100), with [130] along [001], in 68.8 Å² and 266 atoms; the film is strained by −2.0% and −3.4% in the plane and +2.5% along its normal", "values": {"electron_barrier_eV": 0.39, "hole_barrier_eV": 1.23, "work_of_separation_J_per_m2": 2.04, "shortest_distance_across_A": 1.9, "interface_dipole_eV": 0.24}, "standard_errors": {"work_of_separation_J_per_m2": 0.18, "electron_barrier_eV": 0.23, "hole_barrier_eV": 0.23, "interface_dipole_eV": 0.38, "shortest_distance_across_A": 0.07}, "definitions": {"electron_barrier_eV": "The substrate's conduction edge less the Fermi level.", "hole_barrier_eV": "The Fermi level less the substrate's valence edge.", "work_of_separation_J_per_m2": "The energy to part the interface into two relaxed slabs, with the film still strained.", "shortest_distance_across_A": "The shortest distance between an atom of the substrate and one of the film.", "interface_dipole_eV": "How far joining raises the film's levels against the substrate's, from where a common vacuum level puts them.", "standard_errors": "Rough allowances for tied endings, a field in a slab, charge in r²SCAN's bands or a semimetal's gap on the k-mesh. They aren't statistical, and leave out the method's own error."}, "search": ["the learned potential PET-MAD, with D3's dispersion, relaxed 48 placings of 3 pairs of endings, and has a work of separation of 1.41 J/m² for this one", "CrN ends, before relaxing and in one cell of its face, in Cr₂N₂, Cr₂N₂ at 2.1 Å", "CuAl ends, before relaxing and in one cell of its face, in CuAl₂, Cu₂ at 1.3 Å, Al₂ at 2.7 Å", "the potential has no spin, and was given Al in place of Cr", "in the search, magnetic CrN kept its bulk's structure throughout"], "other_endings": ["in the same DFT with CuAl ending in Cu₂, Al₂ at 1.4 Å, Al at 1.7 Å, Cu₂ at 3.0 Å, which ranks 0.13 J/m² behind: electron barrier 0.43 eV, hole barrier 1.19 eV, dipole +0.65 eV and work of separation 1.90 J/m², with a bare work function of 4.41 eV for CuAl and Cu–N nearest across (its joined cell's furthest atom, of Cu, moved 0.45 Å; less sure, for charge in r²SCAN's own bands)", "in the same DFT with CuAl ending in Cu₂, CuAl₂ at 1.3 Å, Cu₂ at 2.7 Å, which ranks 0.42 J/m² behind: electron barrier 0.60 eV, hole barrier 1.01 eV, dipole +0.89 eV and work of separation 1.69 J/m², with a bare work function of 4.82 eV for CuAl and Cu–N nearest across (its joined cell's furthest atom, of Cu, moved 0.21 Å)", "another pair of endings ties with the first, in this ranking or in the potential's alone, so its values could have come first"], "bonding": "shortest distance across 1.90 Å (Al–N, the film's atom first); contacts within 1.17 times their covalent radii and 0.7 Å of both atoms' shortest: Al–N 8.7 per nm² at 1.90–2.05 Å, Al–Cr 11.6 per nm² at 2.65–2.71 Å, Cu–Cr 5.8 per nm² at 2.67–2.70 Å", "magnetism": ["bulk CrN is antiferromagnetic, with 2.8 µB on Cr, which came lowest from 3 collinear starts in VASP's r²SCAN before it was relaxed, by 23 meV for each magnetic atom; longer and non-collinear orders weren't tried, and the real crystal's may differ", "in our DFT code's spheres, which differ from VASP's, its magnetic atoms nearest the interface have 2.3 to 2.5 µB on Cr, against 2.3 µB on Cr at the bare face; inside the slab they have 2.3 to 2.4 µB on Cr", "CrN's cells are counted as magnetic ones, and its slab's moments needn't cancel", "with spins started as in the bulk, the joined cell has 0.4 µB, and its parts 0.0"], "moments_of_the_structures_atoms_bohr_magnetons": [2.42, -0.0, -2.42, 0.0, 2.35, 0.04, -2.35, -0.04, 2.36, -0.0, -2.36, 0.0, 2.36, -0.0, -2.36, 0.0, 2.36, 0.0, -2.36, -0.0, 2.36, 0.0, -2.36, -0.0, 2.36, -0.0, -2.36, 0.0, 2.36, -0.0, -2.36, -0.0, 2.36, -0.01, -2.34, 0.0, 2.35, -0.01, -2.34, 0.01, 2.39, 0.0, -2.3, 0.01, 2.42, -0.0, -2.42, 0.0, 2.35, 0.04, -2.35, -0.04, 2.36, -0.0, -2.36, 0.0, 2.36, -0.0, -2.36, 0.0, 2.36, 0.0, -2.36, -0.0, 2.36, 0.0, -2.36, -0.0, 2.36, 0.0, -2.36, -0.0, 2.32, 0.0, -2.32, -0.0, 2.33, 0.0, -2.34, -0.01, 2.25, -0.0, -2.25, -0.0, 2.39, -0.02, -2.3, -0.05, 2.42, -0.0, -2.42, 0.0, 2.35, 0.04, -2.35, -0.04, 2.36, -0.0, -2.36, 0.0, 2.36, -0.0, -2.36, 0.0, 2.36, 0.0, -2.36, -0.0, 2.36, 0.0, -2.36, -0.0, 2.36, -0.0, -2.36, 0.0, 2.36, -0.0, -2.37, -0.0, 2.36, -0.01, -2.34, 0.0, 2.36, -0.01, -2.33, 0.01, 2.46, 0.02, -2.45, 0.03, 2.42, -0.0, -2.42, 0.0, 2.35, 0.04, -2.35, -0.04, 2.36, -0.0, -2.36, 0.0, 2.36, -0.0, -2.36, 0.0, 2.36, 0.0, -2.36, -0.0, 2.36, 0.0, -2.36, -0.0, 2.36, -0.0, -2.36, 0.0, 2.36, 0.0, -2.36, -0.0, 2.33, -0.01, -2.34, 0.0, 2.35, -0.0, -2.34, -0.0, 2.46, 0.0, -2.45, 0.01, -0.0, -0.0, -0.0, -0.0, -0.0, -0.0, -0.0, -0.0, -0.0, -0.0, 0.0, -0.0, -0.0, -0.0, 0.0, -0.0, -0.0, -0.0, 0.0, -0.0, -0.0, -0.0, -0.0, -0.0, 0.01, -0.0, -0.0, 0.0, -0.01, 0.01, -0.0, -0.0, 0.0, -0.0, -0.0, -0.0, -0.0, -0.0, -0.0, -0.0, 0.0, -0.0, -0.0, 0.0, 0.0, -0.0, -0.0, -0.0, 0.0, 0.0, -0.0, -0.0, -0.0, -0.0, 0.0, 0.01, -0.0, 0.0, 0.0, 0.0, -0.0, -0.0, -0.0, -0.0, -0.0, -0.0, -0.0, -0.0, -0.0, -0.0, -0.0, -0.0, -0.0, -0.0, -0.0, -0.0, -0.0, -0.0, -0.0, -0.0, 0.0, 0.0, -0.01, -0.0, 0.01, -0.0, 0.0, -0.0, 0.0, 0.01], "structure": {"cell_A": [[5.971, 5.765, 0.0], [-5.971, 5.765, 0.0], [0.0, 0.0, 51.84]], "symbols": "Cr N Cr N Cr N Cr N Cr N Cr N Cr N Cr N Cr N Cr N Cr N Cr N Cr N Cr N Cr N Cr N Cr N Cr N Cr N Cr N Cr N Cr N Cr N Cr N Cr N Cr N Cr N Cr N Cr N Cr N Cr N Cr N Cr N Cr N Cr N Cr N Cr N Cr N Cr N Cr N Cr N Cr N Cr N Cr N Cr N Cr N Cr N Cr N Cr N Cr N Cr N Cr N Cr N Cr N Cr N Cr N Cr N Cr N Cr N Cr N Cr N Cr N Cr N Cr N Cr N Cr N Cr N Cr N Cr N Cr N Cr N Cr N Cr N Cr N Cr N Cr N Cr N Cr N Cr N Cr N Cr N Cr N Cr N Cr N Cr N Cr N Cr N Cr N Cu Cu Al Al Al Cu Cu Al Cu Al Cu Cu Al Al Al Cu Cu Al Cu Al Cu Cu Al Al Al Cu Cu Al Cu Al Cu Cu Al Al Al Cu Cu Al Cu Al Cu Cu Al Al Al Cu Cu Al Cu Al Cu Cu Al Al Al Cu Cu Al Cu Al Cu Cu Al Al Al Cu Cu Al Cu Al Cu Cu Al Al Al Cu Cu Al Cu Al Cu Cu Al Al Al Cu Cu Al Cu Al", "substrate_atoms": 176, "positions_from_the_learned_potential_A": [[-0.0, 7.6, 6.58], [-1.49, 9.05, 6.58], [-0.0, 10.49, 6.58], [-1.49, 6.16, 6.58], [-1.49, 9.15, 8.65], [-0.0, 10.59, 8.65], [-1.49, 6.27, 8.65], [-0.0, 7.71, 8.65], [-0.0, 10.7, 10.72], [-1.49, 6.37, 10.72], [-0.0, 7.81, 10.72], [-1.49, 9.25, 10.72], [-1.49, 6.48, 12.79], [-0.0, 7.92, 12.79], [-1.49, 9.36, 12.79], [-0.0, 10.8, 12.79], [-0.0, 8.02, 14.86], [-1.49, 9.46, 14.86], [-0.0, 10.9, 14.86], [-1.49, 6.58, 14.86], [-1.49, 9.57, 16.94], [-0.0, 11.01, 16.94], [-1.49, 6.68, 16.94], [-0.0, 8.13, 16.94], [-0.0, 11.11, 19.01], [-1.49, 6.79, 19.01], [-0.0, 8.23, 19.01], [-1.49, 9.67, 19.01], [-1.49, 6.89, 21.08], [0.0, 8.34, 21.08], [-1.49, 9.78, 21.08], [0.0, 11.22, 21.08], [0.0, 8.44, 23.15], [-1.49, 9.88, 23.15], [0.0, 11.32, 23.15], [-1.49, 7.0, 23.15], [-1.49, 9.99, 25.23], [0.0, 11.43, 25.23], [-1.49, 7.1, 25.23], [0.0, 8.54, 25.23], [-2.99, 5.77, 27.3], [-1.49, 7.21, 27.3], [-2.99, 8.65, 27.3], [-1.49, 10.09, 27.3], [-2.99, 7.6, 6.58], [1.49, 3.28, 6.58], [2.99, 4.72, 6.58], [-4.48, 6.16, 6.58], [1.49, 3.38, 8.65], [2.99, 4.83, 8.65], [-4.48, 6.27, 8.65], [-2.99, 7.71, 8.65], [2.99, 4.93, 10.72], [-4.48, 6.37, 10.72], [-2.99, 7.81, 10.72], [1.49, 3.49, 10.72], [-4.48, 6.48, 12.79], [-2.99, 7.92, 12.79], [1.49, 3.59, 12.79], [2.99, 5.03, 12.79], [-2.99, 8.02, 14.86], [1.49, 3.7, 14.86], [2.99, 5.14, 14.86], [-4.48, 6.58, 14.86], [1.49, 3.8, 16.94], [2.99, 5.24, 16.94], [-4.48, 6.68, 16.94], [-2.99, 8.13, 16.94], [2.99, 5.35, 19.01], [-4.48, 6.79, 19.01], [-2.99, 8.23, 19.01], [1.49, 3.91, 19.01], [-4.48, 6.89, 21.08], [-2.99, 8.34, 21.08], [1.49, 4.01, 21.08], [2.99, 5.45, 21.08], [-2.99, 8.44, 23.15], [1.49, 4.12, 23.15], [2.99, 5.56, 23.15], [-4.48, 7.0, 23.15], [1.49, 4.22, 25.23], [2.99, 5.66, 25.23], [-4.48, 7.1, 25.23], [-2.99, 8.54, 25.23], [0.0, 0.0, 27.3], [1.49, 1.44, 27.3], [0.0, 2.88, 27.3], [1.49, 4.32, 27.3], [2.99, 7.6, 6.58], [1.49, 9.05, 6.58], [-2.99, 4.72, 6.58], [1.49, 6.16, 6.58], [1.49, 9.15, 8.65], [-2.99, 4.83, 8.65], [1.49, 6.27, 8.65], [2.99, 7.71, 8.65], [-2.99, 4.93, 10.72], [1.49, 6.37, 10.72], [2.99, 7.81, 10.72], [1.49, 9.25, 10.72], [1.49, 6.48, 12.79], [2.99, 7.92, 12.79], [1.49, 9.36, 12.79], [-2.99, 5.03, 12.79], [2.99, 8.02, 14.86], [1.49, 9.46, 14.86], [-2.99, 5.14, 14.86], [1.49, 6.58, 14.86], [1.49, 9.57, 16.94], [-2.99, 5.24, 16.94], [1.49, 6.68, 16.94], [2.99, 8.13, 16.94], [-2.99, 5.35, 19.01], [1.49, 6.79, 19.01], [2.99, 8.23, 19.01], [1.49, 9.67, 19.01], [1.49, 6.89, 21.08], [2.99, 8.34, 21.08], [1.49, 9.78, 21.08], [-2.99, 5.45, 21.08], [2.99, 8.44, 23.15], [1.49, 9.88, 23.15], [-2.99, 5.56, 23.15], [1.49, 7.0, 23.15], [1.49, 9.99, 25.23], [-2.99, 5.66, 25.23], [1.49, 7.1, 25.23], [2.99, 8.54, 25.23], [0.0, 5.77, 27.3], [1.49, 7.21, 27.3], [0.0, 8.65, 27.3], [-4.48, 4.32, 27.3], [-0.0, 1.84, 6.58], [-1.49, 3.28, 6.58], [-0.0, 4.72, 6.58], [4.48, 6.16, 6.58], [-1.49, 3.38, 8.65], [-0.0, 4.83, 8.65], [4.48, 6.27, 8.65], [-0.0, 1.94, 8.65], [-0.0, 4.93, 10.72], [4.48, 6.37, 10.72], [-0.0, 2.05, 10.72], [-1.49, 3.49, 10.72], [4.48, 6.48, 12.79], [-0.0, 2.15, 12.79], [-1.49, 3.59, 12.79], [-0.0, 5.03, 12.79], [-0.0, 2.26, 14.86], [-1.49, 3.7, 14.86], [-0.0, 5.14, 14.86], [4.48, 6.58, 14.86], [-1.49, 3.8, 16.94], [-0.0, 5.24, 16.94], [4.48, 6.68, 16.94], [-0.0, 2.36, 16.94], [-0.0, 5.35, 19.01], [4.48, 6.79, 19.01], [-0.0, 2.47, 19.01], [-1.49, 3.91, 19.01], [4.48, 6.89, 21.08], [-0.0, 2.57, 21.08], [-1.49, 4.01, 21.08], [-0.0, 5.45, 21.08], [-0.0, 2.67, 23.15], [-1.49, 4.12, 23.15], [-0.0, 5.56, 23.15], [4.48, 7.0, 23.15], [-1.49, 4.22, 25.23], [0.0, 5.66, 25.23], [4.48, 7.1, 25.23], [-0.0, 2.78, 25.23], [2.99, 5.77, 27.3], [4.48, 7.21, 27.3], [-2.99, 2.88, 27.3], [-1.49, 4.32, 27.3], [-2.51, 5.33, 45.26], [-0.52, 6.93, 45.23], [-2.51, 3.18, 44.01], [-0.52, 5.01, 43.93], [-2.51, 7.1, 43.63], [-0.52, 3.35, 42.27], [-2.51, 4.93, 42.27], [-0.52, 8.42, 40.99], [-2.51, 7.02, 40.96], [-0.52, 5.62, 40.96], [-0.52, 3.36, 39.67], [-2.51, 4.95, 39.61], [-2.51, 6.96, 38.32], [-2.51, 3.14, 38.11], [-0.52, 5.08, 37.9], [-0.52, 7.09, 36.61], [-2.51, 8.68, 36.55], [-2.51, 6.44, 35.25], [-0.52, 5.02, 35.23], [-2.51, 3.61, 35.22], [-0.5, 7.14, 33.93], [-2.52, 8.68, 33.88], [-0.29, 5.0, 32.69], [-2.46, 6.84, 32.37], [-2.43, 3.24, 32.34], [-2.62, 5.15, 30.73], [-0.47, 6.39, 30.71], [-0.81, 4.23, 29.51], [1.46, 2.97, 29.39], [-2.25, 7.32, 29.49], [1.47, 5.33, 45.26], [3.46, 6.93, 45.23], [1.47, 3.18, 44.01], [3.46, 5.01, 43.93], [1.47, 7.1, 43.63], [3.46, 3.35, 42.27], [1.47, 4.93, 42.27], [-2.51, 2.66, 40.99], [1.47, 7.02, 40.96], [3.46, 5.62, 40.96], [3.46, 3.36, 39.67], [1.47, 4.95, 39.61], [1.47, 6.96, 38.32], [1.47, 3.14, 38.11], [3.46, 5.08, 37.9], [3.46, 7.09, 36.61], [1.47, 8.68, 36.55], [1.47, 6.44, 35.25], [3.46, 5.02, 35.23], [1.47, 3.61, 35.22], [3.44, 7.14, 33.93], [1.47, 8.7, 33.9], [3.24, 5.0, 32.69], [1.48, 7.16, 32.08], [1.47, 2.98, 32.09], [1.47, 5.0, 30.78], [3.43, 6.39, 30.71], [3.73, 4.22, 29.55], [-0.21, 8.63, 30.01], [1.48, 7.16, 29.27], [5.45, 5.33, 45.26], [-4.5, 6.93, 45.23], [-0.52, 8.95, 44.01], [-4.5, 5.01, 43.93], [-0.52, 1.34, 43.63], [1.47, 9.11, 42.27], [-0.52, 10.69, 42.27], [1.47, 2.66, 40.99], [-0.52, 1.25, 40.96], [-4.5, 5.62, 40.96], [1.47, 9.12, 39.67], [-0.52, 10.71, 39.61], [-0.52, 1.2, 38.32], [-0.52, 8.9, 38.11], [-4.5, 5.08, 37.9], [-4.5, 7.09, 36.61], [-0.52, 2.92, 36.55], [-0.52, 0.68, 35.25], [-4.5, 5.02, 35.23], [-0.52, 9.37, 35.22], [-4.5, 7.13, 33.92], [-0.51, 2.92, 33.87], [-4.51, 5.0, 32.6], [-0.58, 1.09, 32.36], [-0.61, 8.99, 32.33], [-0.4, 10.91, 30.73], [-4.5, 6.67, 30.71], [-4.49, 4.37, 29.31], [-2.8, 2.87, 30.03], [-0.79, 1.55, 29.45]], "relaxed_positions_A": [[0.0, 7.6, 6.58], [-1.49, 9.05, 6.58], [0.0, 10.49, 6.58], [-1.49, 6.16, 6.58], [-1.49, 9.15, 8.65], [0.0, 10.59, 8.65], [-1.49, 6.27, 8.65], [0.0, 7.71, 8.65], [0.0, 10.7, 10.72], [-1.49, 6.37, 10.72], [0.0, 7.81, 10.72], [-1.49, 9.25, 10.72], [-1.49, 6.48, 12.79], [0.0, 7.92, 12.79], [-1.49, 9.36, 12.79], [0.0, 10.8, 12.79], [0.0, 8.02, 14.86], [-1.49, 9.46, 14.86], [0.0, 10.9, 14.86], [-1.49, 6.58, 14.86], [-1.49, 9.57, 16.94], [0.0, 11.01, 16.94], [-1.49, 6.68, 16.94], [0.0, 8.13, 16.94], [0.0, 11.11, 19.01], [-1.49, 6.79, 19.01], [0.0, 8.23, 19.01], [-1.49, 9.67, 19.01], [-1.49, 6.89, 21.08], [0.0, 8.34, 21.08], [-1.49, 9.78, 21.08], [0.0, 11.22, 21.08], [-0.0, 8.44, 23.16], [-1.49, 9.88, 23.16], [-0.01, 11.32, 23.14], [-1.49, 7.0, 23.16], [-1.5, 9.98, 25.23], [-0.0, 11.41, 25.22], [-1.5, 7.1, 25.23], [-0.01, 8.54, 25.25], [-3.01, 5.8, 27.24], [-1.56, 7.21, 27.36], [-3.06, 8.67, 27.2], [-1.54, 10.11, 27.37], [-2.99, 7.6, 6.58], [1.49, 3.28, 6.58], [2.99, 4.72, 6.58], [-4.48, 6.16, 6.58], [1.49, 3.38, 8.65], [2.99, 4.83, 8.65], [-4.48, 6.27, 8.65], [-2.99, 7.71, 8.65], [2.99, 4.93, 10.72], [-4.48, 6.37, 10.72], [-2.99, 7.81, 10.72], [1.49, 3.49, 10.72], [-4.48, 6.48, 12.79], [-2.99, 7.92, 12.79], [1.49, 3.59, 12.79], [2.99, 5.03, 12.79], [-2.99, 8.02, 14.86], [1.49, 3.7, 14.86], [2.99, 5.14, 14.86], [-4.48, 6.58, 14.86], [1.49, 3.8, 16.94], [2.99, 5.24, 16.94], [-4.48, 6.68, 16.94], [-2.99, 8.13, 16.94], [2.99, 5.35, 19.01], [-4.48, 6.79, 19.01], [-2.99, 8.23, 19.01], [1.49, 3.91, 19.01], [-4.48, 6.89, 21.08], [-2.99, 8.34, 21.08], [1.49, 4.01, 21.08], [2.99, 5.45, 21.08], [-2.99, 8.44, 23.13], [1.49, 4.12, 23.11], [2.98, 5.56, 23.15], [-4.48, 6.99, 23.1], [1.49, 4.22, 25.18], [2.99, 5.67, 25.21], [-4.48, 7.09, 25.17], [-2.99, 8.54, 25.18], [0.02, 0.03, 27.24], [1.49, 1.44, 27.14], [0.07, 2.91, 27.2], [1.49, 4.36, 27.16], [2.99, 7.6, 6.58], [1.49, 9.05, 6.58], [-2.99, 4.72, 6.58], [1.49, 6.16, 6.58], [1.49, 9.15, 8.65], [-2.99, 4.83, 8.65], [1.49, 6.27, 8.65], [2.99, 7.71, 8.65], [-2.99, 4.93, 10.72], [1.49, 6.37, 10.72], [2.99, 7.81, 10.72], [1.49, 9.25, 10.72], [1.49, 6.48, 12.79], [2.99, 7.92, 12.79], [1.49, 9.36, 12.79], [-2.99, 5.03, 12.79], [2.99, 8.02, 14.86], [1.49, 9.46, 14.86], [-2.99, 5.14, 14.86], [1.49, 6.58, 14.86], [1.49, 9.57, 16.94], [-2.99, 5.24, 16.94], [1.49, 6.68, 16.94], [2.99, 8.13, 16.94], [-2.99, 5.35, 19.01], [1.49, 6.79, 19.01], [2.99, 8.23, 19.01], [1.49, 9.67, 19.01], [1.49, 6.89, 21.08], [2.99, 8.34, 21.08], [1.49, 9.78, 21.08], [-2.99, 5.45, 21.08], [2.99, 8.44, 23.16], [1.49, 9.87, 23.17], [-2.98, 5.56, 23.14], [1.49, 7.0, 23.16], [1.49, 9.97, 25.23], [-2.98, 5.64, 25.22], [1.49, 7.11, 25.25], [2.99, 8.54, 25.25], [0.0, 5.77, 27.25], [1.49, 7.22, 27.34], [-0.06, 8.66, 27.37], [-4.48, 4.33, 27.38], [0.0, 1.84, 6.58], [-1.49, 3.28, 6.58], [0.0, 4.72, 6.58], [4.48, 6.16, 6.58], [-1.49, 3.38, 8.65], [0.0, 4.83, 8.65], [4.48, 6.27, 8.65], [0.0, 1.94, 8.65], [0.0, 4.93, 10.72], [4.48, 6.37, 10.72], [0.0, 2.05, 10.72], [-1.49, 3.49, 10.72], [4.48, 6.48, 12.79], [0.0, 2.15, 12.79], [-1.49, 3.59, 12.79], [0.0, 5.03, 12.79], [0.0, 2.26, 14.86], [-1.49, 3.7, 14.86], [0.0, 5.14, 14.86], [4.48, 6.58, 14.86], [-1.49, 3.8, 16.94], [0.0, 5.24, 16.94], [4.48, 6.68, 16.94], [0.0, 2.36, 16.94], [0.0, 5.35, 19.01], [4.48, 6.79, 19.01], [0.0, 2.47, 19.01], [-1.49, 3.91, 19.01], [4.48, 6.89, 21.08], [0.0, 2.57, 21.08], [-1.49, 4.01, 21.08], [0.0, 5.45, 21.08], [0.0, 2.68, 23.13], [-1.5, 4.12, 23.16], [0.0, 5.56, 23.15], [4.48, 7.0, 23.16], [-1.49, 4.21, 25.23], [-0.01, 5.67, 25.21], [4.48, 7.1, 25.23], [-0.0, 2.78, 25.18], [2.98, 5.77, 27.25], [4.54, 7.21, 27.36], [-2.93, 2.89, 27.37], [-1.45, 4.34, 27.38], [-2.5, 5.32, 45.32], [-0.52, 6.92, 45.28], [-2.51, 3.18, 44.07], [-0.51, 5.01, 43.99], [-2.51, 7.1, 43.69], [-0.51, 3.34, 42.33], [-2.5, 4.92, 42.33], [-0.51, 8.42, 41.05], [-2.51, 7.01, 41.02], [-0.51, 5.62, 41.02], [-0.51, 3.36, 39.73], [-2.5, 4.94, 39.67], [-2.5, 6.96, 38.38], [-2.5, 3.13, 38.17], [-0.51, 5.08, 37.95], [-0.51, 7.09, 36.66], [-2.5, 8.68, 36.6], [-2.5, 6.44, 35.31], [-0.51, 5.02, 35.29], [-2.5, 3.6, 35.28], [-0.5, 7.13, 33.99], [-2.52, 8.71, 33.88], [-0.32, 5.02, 32.68], [-2.44, 6.89, 32.34], [-2.44, 3.24, 32.37], [-2.6, 5.13, 30.79], [-0.49, 6.37, 30.67], [-0.88, 4.26, 29.32], [1.48, 3.0, 29.49], [-2.2, 7.31, 29.31], [1.48, 5.32, 45.32], [3.46, 6.92, 45.28], [1.47, 3.18, 44.07], [3.47, 5.01, 43.99], [1.47, 7.1, 43.69], [3.47, 3.34, 42.33], [1.48, 4.92, 42.33], [-2.5, 2.65, 41.05], [1.48, 7.01, 41.02], [3.47, 5.62, 41.02], [3.47, 3.36, 39.73], [1.48, 4.94, 39.67], [1.48, 6.96, 38.38], [1.48, 3.13, 38.17], [3.47, 5.08, 37.95], [3.47, 7.09, 36.66], [1.48, 8.68, 36.6], [1.48, 6.44, 35.31], [3.47, 5.02, 35.29], [1.48, 3.6, 35.28], [3.46, 7.13, 33.99], [1.48, 8.71, 33.91], [3.29, 5.03, 32.68], [1.48, 7.2, 32.02], [1.48, 2.98, 32.1], [1.48, 5.01, 30.83], [3.45, 6.37, 30.66], [3.85, 4.26, 29.32], [-0.22, 8.62, 30.04], [1.48, 7.12, 29.24], [5.46, 5.32, 45.32], [-4.5, 6.92, 45.28], [-0.52, 8.94, 44.07], [-4.5, 5.01, 43.99], [-0.52, 1.33, 43.69], [1.48, 9.11, 42.33], [-0.51, 10.69, 42.33], [1.48, 2.65, 41.05], [-0.52, 1.25, 41.02], [-4.49, 5.62, 41.02], [1.48, 9.12, 39.73], [-0.51, 10.71, 39.67], [-0.51, 1.19, 38.38], [-0.51, 8.9, 38.17], [-4.49, 5.08, 37.95], [-4.49, 7.09, 36.66], [-0.51, 2.91, 36.6], [-0.51, 0.67, 35.31], [-4.49, 5.02, 35.29], [-0.51, 9.37, 35.28], [-4.49, 7.13, 33.99], [-0.5, 2.95, 33.88], [-4.5, 5.04, 32.6], [-0.58, 1.13, 32.34], [-0.57, 8.99, 32.37], [-0.4, 10.89, 30.79], [-4.49, 6.67, 30.66], [-4.49, 4.39, 29.31], [-2.78, 2.86, 30.04], [-0.81, 1.55, 29.31]], "largest_force_eV_per_A": 0.03}, "notes_on_the_results": {"warnings": ["The Fermi level has reached r²SCAN's own conduction band, whose carriers hold it back, so the barriers are less sure. The edges are read just behind the relaxed atoms."]}, "run_times": ["structure search with the learned potential PET-MAD and D3 (266 atoms): 468 s on 16 vCPUs (AMD EPYC).", "r²SCAN+rVV10 potentials and edges of a bulk crystal in our DFT code (4 atoms): 5 s on 16 vCPUs (AMD EPYC).", "HSE06 band edges of a bulk crystal in our DFT code (4 atoms): 26 s on 16 vCPUs (Intel Xeon).", "r²SCAN+rVV10 relaxation of a slab in our DFT code, 9 runs (90 to 266 atoms): 53 to 4,187 s each on 16 vCPUs (AMD EPYC, Intel Xeon).", "r²SCAN+rVV10 single point of a slab in our DFT code, 7 runs (90 to 266 atoms): 18 to 856 s each on 16 vCPUs (AMD EPYC)."]}